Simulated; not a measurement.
{"formula": "RaScF5", "space_group": "Cmcm", "property": "orbital make-up of the electronic states", "method": {"name": "r²SCAN, with Löwdin's projections of the states", "program": "our DFT code", "known_error": "In our tests on 61 crystals, our DFT code and VASP agreed within 0.05 eV on a centre and 1 point on a share nine times in ten, but another choice of orbitals often changes a share by 10 to 60% of itself, and typically moves a centre by 0.1 eV, or by 0.3 for an early metal's d and 0.7 for a metal's p."}, "notes": ["Our DFT code projects the states on free atoms' orbitals, made orthogonal by Löwdin's method, and our own script averages over energy, so counts and shares are approximate.", "A shell's centre is the mean energy of the middle 80% of its filled states, over all its element's atoms, and its marks are the means around their 10% and 90% points. Its count includes its share of the bonds, so a formally empty shell has one too.", "What a shell has below the lowest energy that is counted, as in the 2s bands of N, O and F, is left out, so its count can be short.", "Energies are from the valence-band top, and states are counted down to −12 eV. A shell may have gaps between its marks, so its centre is a mean and needn't be a level. Weight in a distant band can pull a mark far out, and the centre too.", "The shares of the highest filled and the lowest empty state are means over any states that are degenerate with them. Those within 0.3 eV can differ, since a flatter band nearby can outweigh that state.", "The rest of the states lies in shells that aren't named, such as most elements' outer s, or in no orbital, as between the atoms. Most metals' empty p shells aren't projected on, so their neighbours' counts and shares take in part of that weight.", "The empty d shell of Ra is projected on for the shares, and not for the counts.", "The d shells of Ra and Sc are wide enough to take in part of the neighbours' states, so their weight in the filled states can be too high.", "The values leave out spin–orbit coupling.", "The remaining notes are on the crystal's structure and ground state.", "Nearly all the compounds of Ra from which the hull is built are copies of like elements' compounds, so a missing competing phase is likelier than usual.", "The gap of a halide in r²SCAN is typically 25 to 35% too narrow, by our tests."], "structure": {"cell": {"a": 4.907, "b": 14.764, "c": 5.527}, "sites": [["Ra", "4c", 0, 0.1557, 0.25], ["Sc", "4c", 0, 0.4272, 0.25], ["F", "4c", 0, 0.8669, 0.25], ["F", "8e", 0.2621, 0, 0], ["F", "8f", 0, 0.328, 0.0055]], "relaxed_in": "r²SCAN", "starting_structure": "a guess, made by putting other elements into another crystal's structure, with its cell estimated from like compounds, by learned potentials and a fit to DFT's volumes"}, "values": {"filled_shells": {"Sc 3d": {"electrons_per_atom": 1.0, "centre_eV": -3.09, "lower_mark_eV": -4.1, "upper_mark_eV": -1.6}, "F 2p": {"electrons_per_atom": 5.7, "centre_eV": -2.16, "lower_mark_eV": -3.6, "upper_mark_eV": -0.4}}, "shares_within_0.3_eV_of_the_valence_band_top_percent": {"F 2p": 95, "Ra 6d": 1, "Sc 3d": 1, "the rest": 3}, "shares_within_0.3_eV_of_the_conduction_band_bottom_percent": {"Sc 3d": 90, "F 2p": 6, "Ra 6d": 1, "the rest": 3}, "shares_of_the_highest_filled_state_percent": {"F 2p": 92, "the rest": 8}, "shares_of_the_lowest_empty_state_percent": {"Sc 3d": 90, "Ra 6d": 4, "F 2p": 2, "the rest": 4}}, "ground_state": {"method": "r²SCAN", "program": "our DFT code", "energy_above_hull_meV_per_atom": 7, "magnetic_order": "none"}, "notes_on_the_results": {"notes": ["The remaining notes are on the crystal's structure and ground state.", "The crystal's relaxation began in space group C2/c with 14 atoms in the primitive cell, and ended within 0.03 Å of the higher symmetry of space group Cmcm."]}, "run_times": {"this_property": ["Our DFT code, r²SCAN single point with density of states, 2 runs (14 atoms, 180 k-points, 1,440-point k-mesh for the density of states): 35 to 52 s each on 16 vCPUs.", "Of these, the runs added for the analysis of the shells (methods run: r²SCAN) used 9.3 vCPU-minutes.", "Of these, the runs added for the analysis of the band edges (methods run: r²SCAN) used 14 vCPU-minutes.", "A calculation may also rest on runs that weren't added for it."]}}